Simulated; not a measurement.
{"property": "segregation of a dopant, solute or vacancy to a planar fault", "host": "Ru", "host_structure": "hcp", "fault": "top of the slip by 1/3[-1 2 -1 0] on (1 0 -1 0)", "guest": "Sc on a site of Ru", "series": ["Guests on sites of Ru at the top of the slip by 1/3[-1 2 -1 0] on (1 0 -1 0) in hcp Ru"], "definition": "A segregation energy is that of the cell with the guest at a site, less that with it at the reference, 10.2 Å from the fault's middle. A negative one means that the fault binds the guest. The crystal has slipped by 0.40 of the vector, where its energy is highest, so a negative one lowers the barrier to slip.", "method": "r²SCAN, with plane waves and PAW, in a fixed periodic cell of 144 sites, in which the faults lie 21 Å apart and the guest 10.1 Å from its images. The learned potential PET-MAD, which knows no charge, relaxed 15 starts, with the guest or its neighbours pushed off each site. r²SCAN relaxed every atom, from each ideal site, keeping each start's symmetry, with each atomic plane's centre held sideways. The plane waves faded out smoothly about a cutoff of 450 eV, with Gaussian smearing of 0.2 eV, and energies are taken to zero width. It was relaxed on 4×4×1 k-points, and its energy is on 6×6×2. The DFT code's search for lower electronic states ran on each final structure, on the coarser mesh, and included magnetic ones. PBEsol and RPBE repeated the main sites as single points on r²SCAN's structures, at 360 and 360 eV. The structures were scaled by 0.996 for PBEsol and 1.011 for RPBE, which brings the pure host to that functional's own volume. There is no spin–orbit coupling, and no vibration or temperature. Neighbours are listed out to 3.22 Å, or to 1.22 times the nearest one's distance if that is more.", "known_errors": "These segregation energies haven't been checked against measurements. Wider or longer cells, or denser k-meshes, moved the energies of ten substitutional solutes in nonmagnetic elemental metals by 0.005 eV (5%) on average, and at most by 0.02. Larger cells weren't tried in compounds. A search with three times the starts and no symmetry changed one of 13 cases drawn at random, none of them an interstitial, by over 0.01 eV. That was Ni in TiN, by 0.06, which can leave its site in several directions. A metal's expansion is an estimate, corrected by the finer mesh's stress and a guessed stiffness, and can differ by 0.05 Å from its relaxed structure's.", "doubts": ["Some of these results are doubtful; see the notes after them."], "segregation_energy_on_the_site_nearest_the_fault's_middle_eV": {"r2SCAN": -0.877, "PBEsol": -0.878, "RPBE": -0.825}, "agreement": "The methods agree on the sign. They span 0.053, or 6% of their mean size.", "sites": [{"height_ang": -0.83, "segregation_energy_eV": {"r2SCAN": -0.877, "PBEsol": -0.878, "RPBE": -0.825}, "r2SCAN": {"without_the_guest": {"neighbours_ang": "1 Ru at 2.570, 4 Ru at 2.678, 2 Ru at 2.704, 2 Ru at 2.724, 2 Ru at 2.911, 2 Ru at 3.152", "bader_charge_e": 0.0}, "neighbours_ang": "1 Ru at 2.546, 4 Ru at 2.762, 1 Ru at 2.776, 1 Ru at 2.803, 1 Ru at 2.835, 1 Ru at 2.849, 2 Ru at 2.937, 2 Ru at 3.094", "move_off_the_site_ang": 0.1, "bader_charge_e": 1.53, "segregation_on_the_coarser_mesh_eV": -0.875}}, {"height_ang": -1.73, "segregation_energy_eV": {"r2SCAN": -0.633, "PBEsol": -0.625, "RPBE": -0.577}, "r2SCAN": {"without_the_guest": {"neighbours_ang": "1 Ru at 2.570, 2 Ru at 2.589, 2 Ru at 2.639, 4 Ru at 2.678, 2 Ru at 2.704", "bader_charge_e": 0.0}, "neighbours_ang": "1 Ru at 2.571, 2 Ru at 2.692, 1 Ru at 2.710, 2 Ru at 2.749, 1 Ru at 2.761, 1 Ru at 2.768, 2 Ru at 2.788, 1 Ru at 2.801", "move_off_the_site_ang": 0.11, "bader_charge_e": 1.49, "segregation_on_the_coarser_mesh_eV": -0.643}}, {"height_ang": -3.2, "segregation_energy_eV": {"r2SCAN": -0.196}, "r2SCAN": {"without_the_guest": {"neighbours_ang": "2 Ru at 2.589, 4 Ru at 2.647, 2 Ru at 2.704, 4 Ru at 2.725", "bader_charge_e": 0.01}, "neighbours_ang": "2 Ru at 2.651, 2 Ru at 2.710, 2 Ru at 2.715, 1 Ru at 2.749, 2 Ru at 2.756, 1 Ru at 2.766, 1 Ru at 2.798, 1 Ru at 2.804", "move_off_the_site_ang": 0.04, "bader_charge_e": 1.49, "segregation_on_the_coarser_mesh_eV": -0.208}}, {"height_ang": -8.68, "segregation_energy_eV": {"r2SCAN": -0.045}, "r2SCAN": {"without_the_guest": {"neighbours_ang": "6 Ru at 2.642, 2 Ru at 2.696, 4 Ru at 2.704", "bader_charge_e": 0.0}, "neighbours_ang": "6 Ru at 2.700, 4 Ru at 2.752, 2 Ru at 2.758", "move_off_the_site_ang": 0.0, "bader_charge_e": 1.49, "segregation_on_the_coarser_mesh_eV": -0.034}}, {"height_ang": 10.25, "role": "the reference", "stands_at_eV": 0.0, "r2SCAN": {"without_the_guest": {"neighbours_ang": "6 Ru at 2.642, 6 Ru at 2.705", "bader_charge_e": 0.0}, "neighbours_ang": "6 Ru at 2.699, 2 Ru at 2.753, 2 Ru at 2.759, 2 Ru at 2.765", "move_off_the_site_ang": 0.01, "bader_charge_e": 1.49}}], "relaxation_volume_at_the_reference_from_the_cell's_pressure_r2SCAN_ang3": 5.0, "clean_fault_r2SCAN": {"energy_mJ_per_m2": 1213, "expansion_along_the_normal_ang": 0.19, "volume_for_each_site_ang3": 13.62}, "perfect_crystal_r2SCAN": {"space_group": "P6_3/mmc (194)", "unstrained_cell_to_which_the_indices_refer": {"a_ang": 2.704, "b_ang": 2.704, "c_ang": 4.263, "alpha": 90.0, "beta": 90.0, "gamma": 120.0}, "bulk_modulus_at_fixed_shape_and_sites_GPa": 338}, "structures_r2SCAN": {"about": "The atoms are those nearest the guest, in Å from it, with z along the fault's normal.", "cell_ang": [[5.409, -8.525, 0.0], [5.409, 8.525, 0.0], [0.27, 0.0, 21.272]], "at_a_height_of_-0.83_ang": ["Sc 0.000 0.000 0.000", "Ru 0.254 0.000 2.533", "Ru 1.353 2.181 -1.015", "Ru 1.353 -2.181 -1.015", "Ru -1.368 2.179 -1.011", "Ru -1.368 -2.179 -1.011", "Ru 2.774 0.000 -0.083", "Ru -2.801 0.000 -0.101", "Ru -1.369 0.000 -2.482", "Ru 1.357 0.000 -2.505", "Ru -1.101 2.226 1.568", "Ru -1.101 -2.226 1.568", "Ru 1.621 2.120 1.565", "Ru 1.621 -2.120 1.565", "Ru -2.394 0.000 2.440", "Ru 2.962 0.000 2.464", "Ru -0.007 2.115 -3.252", "Ru -0.007 -2.115 -3.252", "Ru -0.013 4.246 -0.101", "Ru -0.013 -4.246 -0.101", "Ru 0.262 2.150 3.929", "Ru 0.262 -2.150 3.929", "Ru -3.778 -2.096 1.567", "Ru -3.778 2.096 1.567", "Ru 4.049 0.000 -2.472", "Ru 2.700 2.132 -3.276", "Ru 2.700 -2.132 -3.276", "Ru -2.713 -2.131 -3.275", "Ru -2.713 2.131 -3.275", "Ru -4.070 0.000 -2.484"], "at_the_reference": ["Sc 0.000 0.000 0.000", "Ru -1.375 -2.178 0.806", "Ru -1.375 2.178 0.806", "Ru 1.375 -2.178 0.806", "Ru 1.375 2.178 0.806", "Ru 0.000 -2.187 -1.585", "Ru 0.000 2.187 -1.585", "Ru -1.382 0.000 -2.381", "Ru 1.382 0.000 -2.381", "Ru 2.759 0.000 0.002", "Ru -2.759 0.000 0.003", "Ru 1.373 0.000 2.400", "Ru -1.373 0.000 2.400", "Ru 2.695 -2.129 -1.551", "Ru 2.695 2.129 -1.551", "Ru -2.694 -2.130 -1.550", "Ru -2.694 2.130 -1.550", "Ru 0.000 -2.123 3.123", "Ru 0.000 2.123 3.123", "Ru 0.000 4.246 0.010", "Ru 0.000 -4.246 0.010", "Ru -1.354 -2.140 -3.898", "Ru -1.354 2.140 -3.898", "Ru 1.354 -2.140 -3.898", "Ru 1.354 2.140 -3.898", "Ru -2.704 -2.135 3.145", "Ru -2.704 2.135 3.145", "Ru 2.704 -2.136 3.146", "Ru 2.704 2.136 3.146", "Ru 0.000 0.000 -4.674"]}, "notes_on_the_results": {"doubts": ["The two farthest sites differ by 0.045 eV, or 5% of the largest energy near the fault, so the reference is that uncertain."]}, "run_times": ["r²SCAN relaxation of the perfect crystal, in the DFT code (2 atoms): 19 s on 8 vCPUs (AMD EPYC).", "r²SCAN single points of the perfect crystal, in the DFT code (18 atoms): 277 s on 8 vCPUs (AMD EPYC).", "r²SCAN relaxations and single points along a slip, in the DFT code (18 atoms): 1,127 s on 16 vCPUs (AMD EPYC).", "a search of a guest's sites and forms on the learned potential PET-MAD (144 atoms): 48 s on 16 vCPUs (AMD EPYC).", "r²SCAN runs of the wide cell without a guest, in the DFT code, 2 runs (144 atoms): 245 to 1,258 s each on 16 vCPUs (AMD EPYC).", "r²SCAN relaxation and single point of a guest at one site, in the DFT code, 5 runs (144 atoms): 4,156 to 4,682 s each on 16 vCPUs (AMD EPYC, Intel Xeon).", "PBEsol search for the perfect crystal's volume, in the DFT code (2 atoms): 7 s on 8 vCPUs (AMD EPYC).", "PBEsol single points on r²SCAN's structures, in the DFT code, 3 runs (144 atoms): 583 to 1,089 s each on 16 vCPUs (AMD EPYC, Intel Xeon).", "RPBE search for the perfect crystal's volume, in the DFT code (2 atoms): 9 s on 8 vCPUs (AMD EPYC).", "RPBE single points on r²SCAN's structures, in the DFT code, 3 runs (144 atoms): 700 to 975 s each on 16 vCPUs (AMD EPYC)."]}